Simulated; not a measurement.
{"material": "P-6m2 MoC(10-10) on I-4 ZnIn₂Te₄(100)", "family": "metals on semiconductors and insulators", "design": {"substrate": "ZnIn2Te4", "film": "MoC", "fit": 1}, "method": "One abrupt interface between two stoichiometric slabs in vacuum, at 0 K, with the film strained to the substrate. Indices are on the axes of each space group's standard setting. Each crystal was relaxed beforehand in r²SCAN+rVV10 in VASP. The learned potential PET-MAD ranked its faces and endings, and with D3 chose the arrangement, and but for magnetic metals and some other magnets set the film's thinning and inner displacements and each slab's far face, which DFT holds as they are. r²SCAN+rVV10 in our DFT code (PAW, 480 eV, dipole correction) relaxed up to 6 Å on each side of the interface, and the same atoms of each slab alone, for up to three pairs of endings. The values are those of the pair with the highest work of separation less the cost of its two cuts, which is the potential's less what the bare slabs gain in DFT. Band edges are those of the unstrained bulk crystals in HSE06, plus any spin–orbit shift from r²SCAN in VASP, lined up by the atoms' potentials in each slab's middle, and followed to the interface along any field there.", "check_against_measurements": {"summary": "The barriers were compared with published measurements on 249 pairs, whatever face was measured and with a pair's two barriers related by its measured gap, and were 0.45 eV off for electrons and 0.53 for holes (root mean square), with the largest misses on wide gaps. Their differences between two substrates under one metal beat predicting none, though for electrons only narrowly without the gaps of over 5 eV, but those between two metals on one substrate didn't: they were 0.44 eV off against 0.38, though 70% of those measured at 0.2 eV or more had the right sign. The works were compared with those of 62 pairs, mostly from liquid drops on ceramics or glass and then raised by 28% (the median by which the solid metals' calculated surface energies exceed their liquids' measured surface tensions), and were 0.76 J/m² too high on average, most of all on nitrides, SiC and diamond, and their differences were worse than predicting none (1.04 against 0.54 J/m²). The dipole is unchecked. Where two metals' barriers were calculated to differ by 0.65 eV or more, the measured difference was typically a third of that, so a ranking of metals is the calculation's, and may not hold in real contacts. The 25 electron barriers that were calculated at 0.6 eV or less, with 1.5 eV or more for holes, were 0.5 eV too low on average. About a fifth of the library was added after this comparison: most of its magnets, ordered alloys and semimetals, every crystal of over 24 atoms, and those with Pr, Nd or a noble gas. Eleven electron barriers with those metals, seven of them Cr's, were then 0.77 eV off, or 0.43 without Cr on BN, which was 2.2 eV too low. Three more were stopped unfinished.", "properties": {"electron barrier": {"bar": "missed, with an error in a change of substrate of 0.63 eV, against a bar of 0.40 and 1.31 for predicting no change", "least_change_taken_as_resolved": "0.65 eV"}, "hole barrier": {"bar": "missed, with an error in a change of substrate of 0.80 eV, against a bar of 0.40 and 1.71 for predicting no change", "least_change_taken_as_resolved": "0.8 eV"}}, "failed": {"a barrier's change between two metals on one substrate": "an error of 0.44 eV, against a bar of 0.40 and 0.38 for predicting no change", "work of separation": "an error in a change of 1.04 J/m², against a bar of 0.45 and 0.54 for predicting no change"}}, "known_limit": "Against measurements of liquid metals on crystals with a gap, this method's works of separation did worse than predicting no change. They are those of ideal, clean faces, and can be many times the measured ones, above all on diamond, SiC and nitrides. Our DFT code often warns that a k-mesh, which is shifted off Γ, lacks the crystal's symmetry. For 107 bulk crystals with that warning, the HSE06 gaps were within 0.1 eV of VASP's. Its effect on the slabs is untested.", "warnings": ["Nothing tests how far the two crystals would react in time, or whether this interface could be grown. Other faces, endings or oxygen contents can give very different values."], "caution": "Some of these results are doubtful; see the notes after them.", "substrate": {"formula": "ZnIn2Te4", "space_group": "I-4", "lattice_lengths_A": [6.153, 6.153, 12.383], "face": "(100)", "cells_in_the_ending": 1, "outer_planes_before_relaxing": "Te₂, ZnIn₂ at 1.8 Å (the cut goes through a plane of Te₃, and leaves it partly filled, with Te₂)", "on_the_relaxed_bare_face": "each element's outermost atom lies at a depth of 0.0 Å for Te, 1.5 Å for In and 2.2 Å for Zn", "hse06_gap_eV": 1.45, "r2scan_rvv10_gap_without_spin_orbit_coupling_eV": 1.36, "spin_orbit_coupling_included": true, "bare_ionisation_energy_eV": 5.77, "bare_electron_affinity_eV": 4.32}, "film": {"formula": "MoC", "space_group": "P-6m2", "lattice_lengths_A": [2.909, 2.909, 2.82], "face": "(10-10)", "cells_in_the_ending": 1, "outer_planes_before_relaxing": "C, Mo at 0.8 Å, C at 2.5 Å", "on_the_relaxed_bare_face": "each element's outermost atom lies at a depth of 0.0 Å for C and 0.7 Å for Mo", "note": "The lattice lengths are the unstrained crystal's, and the bare levels the strained film's.", "bare_work_function_eV": 5.64}, "fit": "10 cells of MoC(10-10) on 1 of ZnIn₂Te₄(100), with [1-216] along [010], in 76.2 Å² and 156 atoms; the film is strained by −2.3% and −5.0% in the plane and +1.9% along its normal", "values": {"electron_barrier_eV": 0.63, "hole_barrier_eV": 0.82, "work_of_separation_J_per_m2": 1.07, "shortest_distance_across_A": 2.17, "interface_dipole_eV": 0.69}, "standard_errors": {}, "definitions": {"electron_barrier_eV": "The substrate's conduction edge less the Fermi level.", "hole_barrier_eV": "The Fermi level less the substrate's valence edge.", "work_of_separation_J_per_m2": "The energy to part the interface into two relaxed slabs, with the film still strained.", "shortest_distance_across_A": "The shortest distance between an atom of the substrate and one of the film.", "interface_dipole_eV": "How far joining raises the film's levels against the substrate's, from where a common vacuum level puts them."}, "search": ["the learned potential PET-MAD, with D3's dispersion, relaxed 32 placings, and has a work of separation of 1.24 J/m² for this one", "ZnIn₂Te₄ ends, before relaxing and in one cell of its face, in Te₂, ZnIn₂ at 1.8 Å (the cut goes through a plane of Te₃, and leaves it partly filled, with Te₂)", "MoC ends, before relaxing and in one cell of its face, in C, Mo at 0.8 Å, C at 2.5 Å"], "other_endings": [], "bonding": "shortest distance across 2.17 Å (C–Te, the film's atom first); contacts within 1.17 times their covalent radii and 0.7 Å of both atoms' shortest: C–Te 5.2 per nm² at 2.17–2.27 Å, C–Zn 2.6 per nm² at 2.18 Å, C–In 5.2 per nm² at 2.25–2.45 Å, Mo–Zn 1.3 per nm² at 2.78 Å, Mo–In 1.3 per nm² at 2.95 Å", "structure": {"cell_A": [[6.153, 0.0, 0.0], [0.0, 12.383, 0.0], [0.0, 0.0, 50.4]], "symbols": "Te Te Zn In In Te Te Te Te Zn In In Te Te Te Te Zn In In Te Te Te Te Zn In In Te Te Te Te Zn In In Te Te Te Te Zn In In Te Te Te Te Zn In In Te Te Te Te Zn In In Te Te Mo C Mo C Mo C Mo C Mo C Mo C Mo C Mo C Mo C Mo C Mo C Mo C Mo C Mo C Mo C Mo C Mo C Mo C Mo C Mo C Mo C Mo C Mo C Mo C Mo C Mo C Mo C Mo C Mo C Mo C Mo C Mo C Mo C Mo C Mo C Mo C Mo C Mo C Mo C Mo C Mo C Mo C Mo C Mo C Mo C Mo C Mo C Mo C Mo C Mo C", "substrate_atoms": 56, "positions_from_the_learned_potential_A": [[4.68, 10.9, 6.86], [1.63, 7.57, 6.93], [2.68, 6.66, 9.02], [3.5, 11.87, 9.08], [0.04, 9.18, 8.43], [1.45, 4.57, 10.01], [4.84, 1.67, 10.14], [4.49, 7.92, 10.37], [1.48, 10.67, 10.47], [0.0, 0.03, 11.81], [6.14, 6.19, 11.8], [3.06, 3.11, 11.8], [4.52, 10.75, 13.11], [1.77, 7.83, 13.24], [1.31, 1.64, 13.43], [4.71, 4.55, 13.56], [3.08, 6.19, 14.87], [3.08, 12.38, 14.87], [6.15, 9.29, 14.87], [1.45, 4.55, 16.18], [4.84, 1.64, 16.32], [4.39, 7.83, 16.5], [1.63, 10.75, 16.64], [6.15, 12.38, 17.95], [6.15, 6.19, 17.95], [3.08, 3.1, 17.95], [4.52, 10.75, 19.26], [1.77, 7.83, 19.4], [1.31, 1.64, 19.58], [4.71, 4.55, 19.72], [3.08, 6.19, 21.03], [3.08, 12.38, 21.03], [6.15, 9.29, 21.03], [1.45, 4.55, 22.34], [4.84, 1.64, 22.47], [4.39, 7.83, 22.65], [1.63, 10.75, 22.79], [6.15, 12.38, 24.1], [6.15, 6.19, 24.1], [3.08, 3.1, 24.1], [4.52, 10.75, 25.41], [1.77, 7.83, 25.55], [1.31, 1.64, 25.73], [4.71, 4.55, 25.87], [2.92, 6.07, 27.1], [3.2, 0.08, 27.2], [6.14, 9.29, 27.12], [1.66, 4.4, 28.64], [4.94, 1.46, 28.87], [4.31, 7.81, 28.62], [1.38, 10.92, 28.94], [5.8, 0.01, 30.85], [2.89, 9.24, 30.61], [3.38, 4.84, 30.68], [2.24, 1.41, 30.88], [6.01, 6.23, 30.83], [5.88, 9.36, 43.54], [0.34, 11.22, 42.74], [5.27, 10.61, 41.05], [5.88, 0.08, 40.17], [5.88, 9.37, 38.48], [0.34, 11.22, 37.6], [5.26, 10.6, 35.91], [5.86, 0.06, 35.05], [4.65, 11.84, 33.3], [0.32, 11.23, 32.54], [5.88, 3.17, 43.54], [0.34, 5.03, 42.74], [5.27, 4.41, 41.05], [5.88, 6.27, 40.17], [5.88, 3.18, 38.48], [0.34, 5.03, 37.6], [5.27, 4.41, 35.93], [5.88, 6.27, 35.07], [4.65, 5.65, 33.42], [0.35, 5.04, 32.58], [0.96, 0.7, 43.54], [1.57, 2.55, 42.74], [0.34, 1.94, 41.05], [0.96, 3.79, 40.17], [0.96, 0.7, 38.48], [1.57, 2.55, 37.6], [0.34, 1.94, 35.92], [0.95, 3.79, 35.05], [5.86, 3.17, 33.31], [1.57, 2.55, 32.6], [2.19, 10.6, 43.54], [2.8, 0.08, 42.74], [1.57, 11.84, 41.05], [2.19, 1.32, 40.17], [2.19, 10.61, 38.48], [2.8, 0.08, 37.6], [1.57, 11.83, 35.91], [2.18, 1.31, 35.07], [0.94, 0.69, 33.39], [2.79, 0.11, 32.54], [0.96, 6.89, 43.54], [1.57, 8.74, 42.74], [0.34, 8.13, 41.05], [0.96, 9.98, 40.17], [0.96, 6.89, 38.48], [1.57, 8.75, 37.6], [0.34, 8.14, 35.91], [0.95, 9.98, 35.01], [5.89, 9.37, 33.27], [1.59, 8.75, 32.54], [2.19, 4.41, 43.54], [2.8, 6.27, 42.74], [1.57, 5.65, 41.05], [2.19, 7.51, 40.17], [2.19, 4.41, 38.48], [2.8, 6.27, 37.6], [1.58, 5.65, 35.93], [2.2, 7.52, 35.04], [0.99, 6.9, 33.39], [2.81, 6.25, 32.58], [3.42, 1.94, 43.54], [4.03, 3.79, 42.74], [2.8, 3.18, 41.05], [3.42, 5.03, 40.17], [3.42, 1.94, 38.48], [4.03, 3.79, 37.6], [2.8, 3.18, 35.93], [3.42, 5.03, 35.07], [2.2, 4.43, 33.37], [4.03, 3.8, 32.59], [4.65, 11.84, 43.54], [5.27, 1.31, 42.74], [4.03, 0.7, 41.05], [4.65, 2.55, 40.17], [4.65, 11.84, 38.48], [5.27, 1.32, 37.6], [4.03, 0.7, 35.92], [4.65, 2.56, 35.06], [3.43, 1.95, 33.39], [5.26, 1.31, 32.62], [3.42, 8.13, 43.54], [4.03, 9.98, 42.74], [2.8, 9.37, 41.05], [3.42, 11.22, 40.17], [3.42, 8.13, 38.48], [4.03, 9.98, 37.6], [2.81, 9.37, 35.9], [3.42, 11.22, 35.01], [2.18, 10.61, 33.31], [4.02, 9.98, 32.49], [4.65, 5.65, 43.54], [5.27, 7.51, 42.74], [4.03, 6.89, 41.05], [4.65, 8.75, 40.17], [4.65, 5.65, 38.48], [5.27, 7.51, 37.6], [4.04, 6.9, 35.92], [4.65, 8.74, 35.01], [3.42, 8.12, 33.31], [5.28, 7.47, 32.54]], "relaxed_positions_A": [[4.68, 10.9, 6.86], [1.63, 7.57, 6.93], [2.68, 6.66, 9.02], [3.5, 11.87, 9.08], [0.04, 9.18, 8.43], [1.45, 4.57, 10.01], [4.84, 1.67, 10.14], [4.49, 7.92, 10.37], [1.48, 10.67, 10.47], [0.0, 0.03, 11.81], [6.14, 6.19, 11.8], [3.06, 3.11, 11.8], [4.52, 10.75, 13.11], [1.77, 7.83, 13.24], [1.31, 1.64, 13.43], [4.71, 4.55, 13.56], [3.08, 6.19, 14.87], [3.08, 12.38, 14.87], [6.15, 9.29, 14.87], [1.45, 4.55, 16.18], [4.84, 1.64, 16.32], [4.39, 7.83, 16.5], [1.63, 10.75, 16.64], [6.15, 12.38, 17.95], [6.15, 6.19, 17.95], [3.08, 3.1, 17.95], [4.52, 10.75, 19.26], [1.77, 7.83, 19.4], [1.31, 1.64, 19.58], [4.71, 4.55, 19.72], [3.08, 6.19, 21.03], [3.08, 12.38, 21.03], [6.15, 9.29, 21.03], [1.45, 4.55, 22.34], [4.84, 1.64, 22.47], [4.39, 7.83, 22.65], [1.63, 10.75, 22.79], [6.15, 12.38, 24.1], [6.15, 6.19, 24.1], [3.08, 3.1, 24.1], [4.52, 10.75, 25.41], [1.77, 7.83, 25.55], [1.31, 1.64, 25.73], [4.71, 4.55, 25.87], [2.89, 6.06, 27.11], [3.22, 0.1, 27.21], [6.14, 9.28, 27.14], [1.67, 4.36, 28.64], [4.94, 1.5, 28.85], [4.25, 7.86, 28.62], [1.38, 10.96, 28.91], [5.8, 0.12, 30.9], [2.86, 9.3, 30.68], [3.44, 4.83, 30.69], [2.16, 1.41, 30.87], [5.99, 6.25, 30.78], [5.88, 9.37, 43.54], [0.34, 11.23, 42.75], [5.26, 10.61, 41.06], [5.87, 0.08, 40.18], [5.88, 9.37, 38.49], [0.34, 11.23, 37.61], [5.26, 10.6, 35.91], [5.87, 0.08, 35.06], [4.64, 11.85, 33.34], [0.3, 11.24, 32.55], [5.88, 3.18, 43.54], [0.34, 5.04, 42.75], [5.26, 4.42, 41.06], [5.87, 6.28, 40.18], [5.88, 3.18, 38.49], [0.34, 5.04, 37.61], [5.26, 4.42, 35.93], [5.88, 6.28, 35.07], [4.64, 5.66, 33.43], [0.33, 5.07, 32.6], [0.96, 0.7, 43.54], [1.57, 2.56, 42.75], [0.34, 1.94, 41.06], [0.95, 3.8, 40.18], [0.95, 0.71, 38.49], [1.57, 2.56, 37.61], [0.34, 1.94, 35.93], [0.96, 3.8, 35.04], [5.86, 3.18, 33.32], [1.57, 2.55, 32.62], [2.19, 10.61, 43.54], [2.8, 0.08, 42.75], [1.57, 11.85, 41.06], [2.18, 1.32, 40.18], [2.18, 10.61, 38.49], [2.8, 0.08, 37.61], [1.57, 11.84, 35.92], [2.18, 1.32, 35.07], [0.94, 0.7, 33.41], [2.78, 0.13, 32.58], [0.96, 6.89, 43.54], [1.57, 8.75, 42.75], [0.34, 8.13, 41.06], [0.95, 9.99, 40.18], [0.95, 6.9, 38.49], [1.57, 8.75, 37.61], [0.34, 8.14, 35.92], [0.95, 9.99, 35.02], [5.88, 9.38, 33.29], [1.59, 8.76, 32.55], [2.19, 4.42, 43.54], [2.8, 6.27, 42.75], [1.57, 5.66, 41.06], [2.18, 7.51, 40.18], [2.18, 4.42, 38.49], [2.8, 6.28, 37.61], [1.57, 5.66, 35.93], [2.19, 7.52, 35.05], [0.99, 6.91, 33.39], [2.81, 6.25, 32.58], [3.42, 1.94, 43.54], [4.03, 3.8, 42.75], [2.8, 3.18, 41.06], [3.41, 5.04, 40.18], [3.42, 1.94, 38.49], [4.03, 3.8, 37.61], [2.8, 3.18, 35.93], [3.41, 5.04, 35.07], [2.19, 4.43, 33.37], [4.02, 3.8, 32.59], [4.65, 11.85, 43.54], [5.26, 1.32, 42.75], [4.03, 0.7, 41.06], [4.64, 2.56, 40.18], [4.65, 11.85, 38.49], [5.26, 1.32, 37.61], [4.03, 0.7, 35.93], [4.64, 2.56, 35.06], [3.43, 1.95, 33.41], [5.25, 1.33, 32.63], [3.42, 8.13, 43.54], [4.03, 9.99, 42.75], [2.8, 9.37, 41.06], [3.41, 11.23, 40.18], [3.42, 8.14, 38.49], [4.03, 9.99, 37.61], [2.8, 9.37, 35.91], [3.41, 11.23, 35.03], [2.17, 10.63, 33.33], [4.0, 9.99, 32.53], [4.65, 5.66, 43.54], [5.26, 7.51, 42.75], [4.03, 6.9, 41.06], [4.64, 8.75, 40.18], [4.65, 5.66, 38.49], [5.26, 7.51, 37.61], [4.03, 6.9, 35.93], [4.65, 8.75, 35.01], [3.43, 8.12, 33.33], [5.29, 7.47, 32.56]], "largest_force_eV_per_A": 0.05}, "notes_on_the_results": {"warnings": ["ZnIn₂Te₄'s bare levels, and so the dipole, are those of its partly filled plane, and may be far from a real surface's. So may the line-up, where the crystals hardly bond.", "The joined cell has rearranged, moving an atom of In in ZnIn₂Te₄ by 4.3 Å, and another search could end elsewhere.", "The crystals have begun to react or mix, and the values include that. These atoms have lost at least half of their shortest bonds to their own crystal, and are bonded to the other: 1 In of ZnIn₂Te₄ (from Te to C) and 2 Te of ZnIn₂Te₄ (from In to C)."]}, "run_times": ["structure search with the learned potential PET-MAD and D3 (156 atoms): 434 s on 16 vCPUs (AMD EPYC).", "r²SCAN+rVV10 potentials and edges of a bulk crystal in our DFT code (7 atoms): 10 s on 16 vCPUs (AMD EPYC).", "HSE06 band edges of a bulk crystal in our DFT code (7 atoms): 14 s on 16 vCPUs (AMD EPYC).", "r²SCAN+rVV10 relaxation of a slab in our DFT code, 3 runs (56 to 156 atoms): 58 to 1,095 s each on 16 vCPUs (AMD EPYC, Intel Xeon).", "r²SCAN+rVV10 single point of a slab in our DFT code (156 atoms): 429 s on 60 vCPUs (Intel Xeon).", "r²SCAN+rVV10 single point of a slab in our DFT code, 2 runs (56 to 100 atoms): 155 to 171 s each on 16 vCPUs (AMD EPYC, Intel Xeon)."]}